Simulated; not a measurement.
{"formula": "Fr2RbScCl6", "space_group": "Fm-3m", "property": "effective masses", "method": {"name": "r²SCAN+rVV10 without spin–orbit coupling or phonons, as the bare bands' conductivity masses, averaged over each edge's carriers at 300 K", "program": "The DFT code and BoltzTraP2 26.3.1"}, "notes": ["The distance to the next band is the least at one k-point, among the states within 0.1 eV of the edge.", "Spin–orbit coupling on its heavy atoms can change the masses markedly.", "Spin–orbit coupling splits a degenerate valence top, and in our tests on nine cubic crystals made the holes' density-of-states mass 1.8 times lighter.", "The remaining notes are on the crystal's structure and ground state.", "Nearly all the compounds of Fr from which the hull is built are copies of like elements' compounds, so a missing competing phase is likelier than usual.", "The gap of a halide in r²SCAN+rVV10 is typically 25 to 35% too narrow, by our tests."], "caution": "Some of these results are doubtful; see the notes after them.", "structure": {"cell": {"a": 11.061}, "sites": [["Fr", "8c", 0.25, 0.25, 0.25], ["Rb", "4a", 0, 0, 0], ["Sc", "4b", 0.5, 0.5, 0.5], ["Cl", "24e", 0.276, 0, 0]], "relaxed_in": "r²SCAN+rVV10", "starting_structure": "a guess, made by putting other elements into another crystal's structure, with its cell estimated from like compounds, by learned potentials and a fit to DFT's volumes"}, "values": {"electron_mass_mₑ": 3.2, "electron_density_of_states_mass_mₑ": 8.1, "effective_density_of_conduction_states_at_300_K_per_cm3": 5.8e+20, "conduction_bottom_at": "X", "distance_to_the_next_conduction_band_eV": 0.0, "hole_mass_mₑ": 3.8, "hole_density_of_states_mass_mₑ": 13, "effective_density_of_valence_states_at_300_K_per_cm3": 1.1e+21, "valence_top_at": "Γ", "distance_to_the_next_valence_band_eV": 0.0}, "ground_state": {"method": "r²SCAN+rVV10", "program": "dft", "energy_above_hull_meV_per_atom": 6, "magnetic_order": "none"}, "notes_on_the_results": {"notes": ["The valence band comes within 0.02 eV of its top at X too.", "Three bands meet at the valence top, to within 5 meV."], "on_the_method": {"known_error": "We have no test on bands as narrow as its electrons' and holes', whose masses depend strongly on the functional, and whose real carriers often hop as small polarons."}}, "run_times": {"this_property": ["r²SCAN+rVV10 single point with band energies, 3 runs (10 atoms, 3×3×3 k-mesh): from 13 s (bands at 16 k-points) to 18 s (bands at 3 k-points) on 4 vCPUs, summing to 48 s.", "r²SCAN+rVV10 single point with band energies, 4 runs (10 atoms, 3×3×3 k-mesh): from 12 s (bands at 80 k-points) to 34 s (bands at 320 k-points) on 16 vCPUs (Intel Xeon), summing to 86 s.", "BoltzTraP2, band interpolation and Boltzmann transport (10 atoms, 9 bands, 132 irreducible k-points): 9 s on 4 vCPUs (AMD EPYC).", "Together these used 27 vCPU-minutes."]}}